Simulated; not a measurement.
{"series": "Competing phases: a (111) superlattice of rock-salt MgO and another oxide, with 1 and 1 planes of cations in turn, stress-free", "what_changes": "that oxide", "about": "These values are gathered from the members' own records, and the series may have further members that aren't given here. A pair of members is compared in the methods that have both. The methods disagree on it if two put it in opposite orders, each by more than any stated margin, and it's otherwise too close to tell if one is within that margin. Signs are counted likewise. A percentage is null where the mean size is within the margin. Agreement between methods doesn't show that they're right.", "quantities": [{"quantity": "its energy over the compounds into which it could split, in meV per formula unit", "methods_and_checks": ["DFT in VASP at 0 K, in small ordered cells, from structures that the learned potential PET-MAD proposed. Each functional has its own relaxations, but for HSE06, which is on the r²SCAN+rVV10 structures. For such cells it has no check against measurements."], "members": [{"member": "BeO", "note": "It has no value, as its own record explains."}, {"member": "CaO", "r²SCAN+rVV10": 188.6, "PBEsol": 156.2, "LDA": 158.1, "HSE06": 191.8}, {"member": "ZnO", "r²SCAN+rVV10": 73.5, "PBEsol": 105.5, "LDA": 101.4, "HSE06": 128.9}], "agreement": {"margin": 1.5, "all methods": {"on_each_member's_sign": {"agree": 2, "disagree": 0}, "on_each_pair's_order": {"agree": 1, "disagree": 0}}, "PBEsol against r²SCAN+rVV10": {"on_each_member's_sign": {"agree": 2, "disagree": 0}, "on_each_pair's_order": {"agree": 1, "disagree": 0}, "mean_difference": -0.2, "mean_absolute_difference_as_percent_of_the_mean_size": 24.6, "mean_absolute_difference_in_changes_between_members_as_percent_of_their_mean_size": 56.0}, "LDA against r²SCAN+rVV10": {"on_each_member's_sign": {"agree": 2, "disagree": 0}, "on_each_pair's_order": {"agree": 1, "disagree": 0}, "mean_difference": -1.3, "mean_absolute_difference_as_percent_of_the_mean_size": 22.3, "mean_absolute_difference_in_changes_between_members_as_percent_of_their_mean_size": 50.7}, "HSE06 against r²SCAN+rVV10": {"on_each_member's_sign": {"agree": 2, "disagree": 0}, "on_each_pair's_order": {"agree": 1, "disagree": 0}, "mean_difference": 29.3, "mean_absolute_difference_as_percent_of_the_mean_size": 22.4, "mean_absolute_difference_in_changes_between_members_as_percent_of_their_mean_size": 45.4}}}]}